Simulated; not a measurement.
{"series": "Local modes of C_O–H_i(0) across hosts", "what_changes": "the host", "about": "These values are gathered from the members' own records, and the series may have further members that aren't given here. A pair of members is compared in the methods that have both. The methods disagree on it if two put it in opposite orders, each by more than any stated margin, and it's otherwise too close to tell if one is within that margin. Signs are counted likewise. A percentage is null where the mean size is within the margin. Agreement between methods doesn't show that they're right.", "quantities": [{"quantity": "the harmonic wavenumber of the highest local vibrational mode of the defect's light atoms and their neighbours, in cm⁻¹", "methods_and_checks": ["Plane-wave PAW DFT in VASP, by finite displacements, in cells of 64 to 224 sites. Each method relaxes the defect itself, on one fixed lattice. A mode counts as local only outside the host's phonon bands, so a defect with none may still vibrate faster than one whose mode lies in a gap between them. Another method's value is for the mode that is highest in r²SCAN, though it may not be that method's own highest. It's r²SCAN's value times their ratio, which may be from a smaller cell or fewer k-points. A small v is a vacancy. For modes of H, r²SCAN passed a check against 43 measured lines, mostly stretches, in Si, Ge, III–V and II–VI compounds and oxides. Taking the anharmonic fundamental where one is given, it was 3.3% off on average and 12% at worst, and its changes between defects in one host were 15% off, with the right sign in all 61 that were over 3%. Ten of those stretches have only a harmonic value, which was 5% too high on average. With the same anharmonic shifts, HSE06 was about 4% off (mostly too high), PBEsol 6% (mostly too low) and RPBE 3%."], "members": [{"member": "α-Al₂O₃", "note": "In r²SCAN it lies 259% above the host's phonon bands. The light atom with the largest share is H (93%), which is nearest to C at 1.08 Å and Al at 1.85 Å.", "r²SCAN": 3152.0, "HSE06": 3158.0, "PBEsol": 3018.0, "RPBE": 3088.0}, {"member": "α-quartz SiO₂", "note": "In r²SCAN it lies 160% above the host's phonon bands. The light atom with the largest share is H (93%), which is nearest to C at 1.09 Å.", "r²SCAN": 3182.0, "HSE06": 3212.0, "PBEsol": 3082.0, "RPBE": 3160.0}], "agreement": {"margin": 10.0, "all methods": {"on_each_member's_sign": {"agree": 2, "disagree": 0}, "on_each_pair's_order": {"agree": 1, "disagree": 0}}, "HSE06 against r²SCAN": {"on_each_member's_sign": {"agree": 2, "disagree": 0}, "on_each_pair's_order": {"agree": 1, "disagree": 0}, "mean_difference": 18.0, "mean_absolute_difference_as_percent_of_the_mean_size": 0.6, "mean_absolute_difference_in_changes_between_members_as_percent_of_their_mean_size": 80.0}, "PBEsol against r²SCAN": {"on_each_member's_sign": {"agree": 2, "disagree": 0}, "on_each_pair's_order": {"agree": 1, "disagree": 0}, "mean_difference": -117.0, "mean_absolute_difference_as_percent_of_the_mean_size": 3.7, "mean_absolute_difference_in_changes_between_members_as_percent_of_their_mean_size": 113.3}, "RPBE against r²SCAN": {"on_each_member's_sign": {"agree": 2, "disagree": 0}, "on_each_pair's_order": {"agree": 1, "disagree": 0}, "mean_difference": -43.0, "mean_absolute_difference_as_percent_of_the_mean_size": 1.4, "mean_absolute_difference_in_changes_between_members_as_percent_of_their_mean_size": 140.0}}}]}